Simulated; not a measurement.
{"material": "Pm-3n Nb₃Ge(100) on P2₁/c La₂SiO₅(100)", "family": "metals on semiconductors and insulators", "design": {"substrate": "La2SiO5", "film": "Nb3Ge", "fit": 1}, "method": "One abrupt interface between two stoichiometric slabs in vacuum, at 0 K, with the film strained to the substrate. Indices are on the axes of each space group's standard setting. Each crystal was relaxed beforehand in r²SCAN+rVV10 in VASP. The learned potential PET-MAD ranked its faces and endings, and with D3 chose the arrangement, and but for magnetic metals and some other magnets set the film's thinning and inner displacements and each slab's far face, which DFT holds as they are. r²SCAN+rVV10 in our DFT code (PAW, 480 eV, dipole correction) relaxed up to 6 Å on each side of the interface, and the same atoms of each slab alone, for up to three pairs of endings. The values are those of the pair with the highest work of separation less the cost of its two cuts, which is the potential's less what the bare slabs gain in DFT. Band edges are those of the unstrained bulk crystals in HSE06, plus any spin–orbit shift from r²SCAN in VASP, lined up by the atoms' potentials in each slab's middle, and followed to the interface along any field there.", "check_against_measurements": {"summary": "The barriers were compared with published measurements on 249 pairs, whatever face was measured and with a pair's two barriers related by its measured gap, and were 0.45 eV off for electrons and 0.53 for holes (root mean square), with the largest misses on wide gaps. Their differences between two substrates under one metal beat predicting none, though for electrons only narrowly without the gaps of over 5 eV, but those between two metals on one substrate didn't: they were 0.44 eV off against 0.38, though 70% of those measured at 0.2 eV or more had the right sign. The works were compared with those of 62 pairs, mostly from liquid drops on ceramics or glass and then raised by 28% (the median by which the solid metals' calculated surface energies exceed their liquids' measured surface tensions), and were 0.76 J/m² too high on average, most of all on nitrides, SiC and diamond, and their differences were worse than predicting none (1.04 against 0.54 J/m²). The dipole is unchecked. Where two metals' barriers were calculated to differ by 0.65 eV or more, the measured difference was typically a third of that, so a ranking of metals is the calculation's, and may not hold in real contacts. The 25 electron barriers that were calculated at 0.6 eV or less, with 1.5 eV or more for holes, were 0.5 eV too low on average. About a fifth of the library was added after this comparison: most of its magnets, ordered alloys and semimetals, every crystal of over 24 atoms, and those with Pr, Nd or a noble gas. Eleven electron barriers with those metals, seven of them Cr's, were then 0.77 eV off, or 0.43 without Cr on BN, which was 2.2 eV too low. Three more were stopped unfinished.", "properties": {"electron barrier": {"bar": "missed, with an error in a change of substrate of 0.63 eV, against a bar of 0.40 and 1.31 for predicting no change", "least_change_taken_as_resolved": "0.65 eV"}, "hole barrier": {"bar": "missed, with an error in a change of substrate of 0.80 eV, against a bar of 0.40 and 1.71 for predicting no change", "least_change_taken_as_resolved": "0.8 eV"}}, "failed": {"a barrier's change between two metals on one substrate": "an error of 0.44 eV, against a bar of 0.40 and 0.38 for predicting no change", "work of separation": "an error in a change of 1.04 J/m², against a bar of 0.45 and 0.54 for predicting no change"}}, "known_limit": "Against measurements of liquid metals on crystals with a gap, this method's works of separation did worse than predicting no change. They are those of ideal, clean faces, and can be many times the measured ones, above all on diamond, SiC and nitrides.", "warnings": ["Only those faces of La₂SiO₅ that have small cells were tried, so it may have one of lower energy.", "Nothing tests how far the two crystals would react in time, or whether this interface could be grown. Other faces, endings or oxygen contents can give very different values."], "substrate": {"formula": "La2SiO5", "space_group": "P2_1/c", "lattice_lengths_A": [9.279, 7.502, 7.012], "face": "(100)", "cells_in_the_ending": 1, "outer_planes_before_relaxing": "La₂O₂, O₂ at 0.4 Å, Si₂O₂ at 1.0 Å, O₄ at 2.6 Å", "on_the_relaxed_bare_face": "each element's outermost atom lies at a depth of 0.0 Å for O, 0.1 Å for La and 0.6 Å for Si", "hse06_gap_eV": 6.24, "r2scan_rvv10_gap_without_spin_orbit_coupling_eV": 5.07, "spin_orbit_coupling_included": true, "bare_ionisation_energy_eV": 6.04, "bare_electron_affinity_eV": -0.2}, "film": {"formula": "Nb3Ge", "space_group": "Pm-3n", "lattice_lengths_A": [5.134, 5.134, 5.134], "face": "(100)", "cells_in_the_ending": 1, "outer_planes_before_relaxing": "Nb₂Ge, Nb at 1.3 Å, Nb₂Ge at 2.6 Å", "on_the_relaxed_bare_face": "each element's outermost atom lies at a depth of 0.0 Å for Ge and 0.1 Å for Nb", "note": "The lattice lengths are the unstrained crystal's, and the bare levels the strained film's.", "bare_work_function_eV": 4.03}, "fit": "2 cells of Nb₃Ge(100) on 1 of La₂SiO₅(100), with [01-1] along [001], in 52.6 Å² and 136 atoms; the film is strained by +3.3% and −3.4% in the plane and +0.3% along its normal", "values": {"electron_barrier_eV": 2.22, "hole_barrier_eV": 4.02, "work_of_separation_J_per_m2": 1.86, "shortest_distance_across_A": 2.11, "interface_dipole_eV": 2.0}, "standard_errors": {}, "definitions": {"electron_barrier_eV": "The substrate's conduction edge less the Fermi level.", "hole_barrier_eV": "The Fermi level less the substrate's valence edge.", "work_of_separation_J_per_m2": "The energy to part the interface into two relaxed slabs, with the film still strained.", "shortest_distance_across_A": "The shortest distance between an atom of the substrate and one of the film.", "interface_dipole_eV": "How far joining raises the film's levels against the substrate's, from where a common vacuum level puts them."}, "search": ["the learned potential PET-MAD, with D3's dispersion, relaxed 32 placings of 2 pairs of endings, and has a work of separation of 1.90 J/m² for this one", "La₂SiO₅ ends, before relaxing and in one cell of its face, in La₂O₂, O₂ at 0.4 Å, Si₂O₂ at 1.0 Å, O₄ at 2.6 Å", "Nb₃Ge ends, before relaxing and in one cell of its face, in Nb₂Ge, Nb at 1.3 Å, Nb₂Ge at 2.6 Å"], "other_endings": ["in the same DFT with Nb₃Ge ending in Nb, Nb₂Ge at 1.3 Å, Nb at 2.6 Å, which ranks 0.30 J/m² behind: electron barrier 1.88 eV, hole barrier 4.36 eV, dipole +1.97 eV and work of separation 1.56 J/m², with a bare work function of 3.65 eV for Nb₃Ge and Nb–O nearest across (its joined cell's furthest atom, of La, moved 0.65 Å)"], "bonding": "shortest distance across 2.11 Å (Nb–O, the film's atom first); contacts within 1.17 times their covalent radii and 0.7 Å of both atoms' shortest: Nb–O 5.7 per nm² at 2.11–2.18 Å, Ge–La 5.7 per nm² at 3.28–3.78 Å, Nb–La 7.6 per nm² at 3.40–3.86 Å", "structure": {"cell_A": [[7.012, 0.0, 0.0], [0.0, 7.502, 0.0], [0.0, 0.0, 51.2]], "symbols": "O O La La O O Si Si O O O O O O La La La La O O O O O O Si Si O O La La O O O O La La O O Si Si O O O O O O La La La La O O O O O O Si Si O O La La O O O O La La O O Si Si O O O O O O La La La La O O O O O O Si Si O O La La O O Nb Nb Nb Ge Nb Nb Nb Ge Nb Nb Nb Ge Nb Nb Nb Ge Nb Nb Nb Ge Nb Nb Nb Ge Nb Nb Nb Ge Nb Nb Nb Ge Nb Nb Nb Ge Nb Nb Nb Ge", "substrate_atoms": 96, "positions_from_the_learned_potential_A": [[3.19, 2.06, 6.6], [6.69, 1.68, 6.61], [3.08, 4.42, 6.58], [6.58, 6.83, 6.58], [5.38, 4.18, 6.56], [1.88, 7.06, 6.56], [3.0, 0.57, 7.19], [6.5, 3.17, 7.19], [0.81, 4.18, 7.22], [4.32, 7.07, 7.22], [2.75, 0.82, 8.83], [6.26, 2.93, 8.84], [3.13, 4.63, 8.83], [6.64, 6.61, 8.83], [0.79, 4.69, 9.71], [4.3, 6.56, 9.71], [4.02, 2.74, 9.96], [0.52, 1.01, 9.95], [1.76, 2.82, 10.84], [5.26, 0.93, 10.84], [2.02, 6.49, 10.91], [5.53, 4.76, 10.91], [4.12, 3.22, 12.42], [0.61, 0.53, 12.42], [1.83, 6.92, 12.47], [5.33, 4.34, 12.47], [6.6, 3.47, 13.05], [3.09, 0.28, 13.05], [1.92, 2.6, 13.27], [5.43, 1.15, 13.27], [1.59, 5.65, 13.43], [5.09, 5.61, 13.43], [0.29, 1.86, 15.06], [3.79, 1.89, 15.06], [6.96, 4.91, 15.22], [3.46, 6.35, 15.22], [2.29, 4.03, 15.43], [5.79, 7.22, 15.43], [0.05, 0.58, 16.01], [3.55, 3.17, 16.01], [4.77, 4.28, 16.06], [1.26, 6.97, 16.06], [6.86, 0.99, 17.59], [3.36, 2.76, 17.59], [0.12, 4.7, 17.65], [3.62, 6.55, 17.65], [4.86, 4.69, 18.54], [1.36, 6.57, 18.54], [1.06, 2.82, 18.74], [4.57, 0.94, 18.74], [5.81, 2.8, 19.63], [2.3, 0.95, 19.63], [6.07, 6.51, 19.69], [2.57, 4.74, 19.69], [1.16, 3.22, 21.21], [4.66, 0.53, 21.21], [5.88, 6.92, 21.27], [2.37, 4.34, 21.27], [3.64, 3.47, 21.84], [0.13, 0.28, 21.84], [5.97, 2.6, 22.06], [2.47, 1.15, 22.06], [5.64, 5.65, 22.22], [2.13, 5.61, 22.22], [4.34, 1.86, 23.85], [0.83, 1.89, 23.85], [4.0, 4.91, 24.01], [0.5, 6.35, 24.01], [6.34, 4.03, 24.23], [2.83, 7.22, 24.23], [4.1, 0.58, 24.81], [0.59, 3.17, 24.81], [1.8, 4.28, 24.86], [5.31, 6.97, 24.86], [3.91, 1.01, 26.36], [0.37, 2.77, 26.38], [4.15, 4.67, 26.48], [0.65, 6.51, 26.46], [1.92, 4.75, 27.41], [5.41, 6.49, 27.3], [5.11, 2.76, 27.52], [1.59, 0.94, 27.5], [2.77, 2.78, 28.38], [6.29, 0.86, 28.43], [3.24, 6.8, 28.41], [6.64, 4.59, 28.68], [5.11, 2.99, 30.0], [1.59, 0.43, 30.0], [2.79, 6.8, 30.0], [6.28, 4.14, 30.21], [0.4, 3.23, 31.01], [3.95, 7.47, 30.95], [2.81, 3.0, 30.69], [6.36, 0.71, 30.78], [2.39, 5.25, 30.19], [5.85, 5.45, 31.06], [2.89, 4.37, 44.64], [0.32, 3.43, 43.38], [1.96, 1.56, 43.37], [1.14, 6.24, 43.44], [2.89, 4.37, 42.24], [0.27, 5.29, 40.89], [5.52, 3.45, 40.89], [1.14, 2.49, 40.8], [2.89, 4.37, 39.6], [0.28, 3.45, 38.3], [2.0, 1.54, 38.3], [1.14, 6.24, 38.3], [2.91, 4.39, 36.98], [0.27, 5.3, 35.74], [5.5, 3.46, 35.75], [1.12, 2.55, 35.85], [2.9, 4.4, 34.3], [0.34, 3.33, 33.19], [2.0, 1.48, 33.57], [1.17, 6.26, 33.31], [6.39, 0.62, 44.64], [3.82, 7.18, 43.38], [5.47, 5.31, 43.37], [4.64, 2.49, 43.44], [6.4, 0.62, 42.24], [3.78, 1.54, 40.89], [2.01, 7.2, 40.89], [4.64, 6.24, 40.8], [6.4, 0.62, 39.6], [3.79, 7.2, 38.3], [5.5, 5.29, 38.3], [4.65, 2.49, 38.3], [6.39, 0.59, 36.98], [3.79, 1.53, 35.78], [2.01, 7.17, 35.77], [4.64, 6.22, 35.73], [6.33, 0.56, 34.31], [3.8, 7.19, 33.06], [5.54, 5.32, 33.12], [4.66, 2.5, 33.34]], "relaxed_positions_A": [[3.19, 2.06, 6.6], [6.69, 1.68, 6.61], [3.08, 4.42, 6.58], [6.58, 6.83, 6.58], [5.38, 4.18, 6.56], [1.88, 7.06, 6.56], [3.0, 0.57, 7.19], [6.5, 3.17, 7.19], [0.81, 4.18, 7.22], [4.32, 7.07, 7.22], [2.75, 0.82, 8.83], [6.26, 2.93, 8.84], [3.13, 4.63, 8.83], [6.64, 6.61, 8.83], [0.79, 4.69, 9.71], [4.3, 6.56, 9.71], [4.02, 2.74, 9.96], [0.52, 1.01, 9.95], [1.76, 2.82, 10.84], [5.26, 0.93, 10.84], [2.02, 6.49, 10.91], [5.53, 4.76, 10.91], [4.12, 3.22, 12.42], [0.61, 0.53, 12.42], [1.83, 6.92, 12.47], [5.33, 4.34, 12.47], [6.6, 3.47, 13.05], [3.09, 0.28, 13.05], [1.92, 2.6, 13.27], [5.43, 1.15, 13.27], [1.59, 5.65, 13.43], [5.09, 5.61, 13.43], [0.29, 1.86, 15.06], [3.79, 1.89, 15.06], [6.96, 4.91, 15.22], [3.46, 6.35, 15.22], [2.29, 4.03, 15.43], [5.79, 7.22, 15.43], [0.05, 0.58, 16.01], [3.55, 3.17, 16.01], [4.77, 4.28, 16.06], [1.26, 6.97, 16.06], [6.86, 0.99, 17.59], [3.36, 2.76, 17.59], [0.12, 4.7, 17.65], [3.62, 6.55, 17.65], [4.86, 4.69, 18.54], [1.36, 6.57, 18.54], [1.06, 2.82, 18.74], [4.57, 0.94, 18.74], [5.81, 2.8, 19.63], [2.3, 0.95, 19.63], [6.07, 6.51, 19.69], [2.57, 4.74, 19.69], [1.16, 3.22, 21.21], [4.66, 0.53, 21.21], [5.88, 6.92, 21.27], [2.37, 4.34, 21.27], [3.64, 3.47, 21.84], [0.13, 0.28, 21.84], [5.97, 2.6, 22.06], [2.47, 1.15, 22.06], [5.64, 5.65, 22.22], [2.13, 5.61, 22.22], [4.34, 1.86, 23.85], [0.83, 1.89, 23.85], [4.0, 4.91, 24.01], [0.5, 6.35, 24.01], [6.34, 4.03, 24.23], [2.83, 7.22, 24.23], [4.1, 0.58, 24.81], [0.59, 3.17, 24.81], [1.8, 4.28, 24.86], [5.31, 6.97, 24.86], [3.9, 1.01, 26.36], [0.37, 2.77, 26.39], [4.15, 4.67, 26.48], [0.66, 6.53, 26.46], [1.91, 4.76, 27.43], [5.41, 6.5, 27.3], [5.1, 2.75, 27.54], [1.59, 0.96, 27.54], [2.78, 2.81, 28.39], [6.3, 0.84, 28.44], [3.25, 6.83, 28.42], [6.63, 4.59, 28.67], [5.12, 2.97, 29.99], [1.59, 0.46, 30.05], [2.77, 6.81, 30.0], [6.28, 4.12, 30.2], [0.4, 3.24, 31.03], [3.93, 7.39, 31.0], [2.84, 3.09, 30.74], [6.33, 0.7, 30.81], [2.31, 5.27, 30.14], [5.81, 5.39, 31.08], [2.96, 4.32, 44.67], [0.39, 3.39, 43.4], [2.03, 1.52, 43.4], [1.21, 6.2, 43.46], [2.97, 4.33, 42.27], [0.34, 5.25, 40.92], [5.59, 3.41, 40.92], [1.21, 2.45, 40.83], [2.97, 4.32, 39.62], [0.35, 3.41, 38.33], [2.07, 1.49, 38.33], [1.21, 6.2, 38.33], [2.97, 4.33, 37.0], [0.32, 5.24, 35.81], [5.55, 3.43, 35.77], [1.19, 2.52, 35.86], [2.95, 4.32, 34.29], [0.37, 3.34, 33.2], [1.96, 1.36, 33.54], [1.19, 6.15, 33.37], [6.46, 0.57, 44.67], [3.9, 7.14, 43.4], [5.54, 5.27, 43.4], [4.71, 2.45, 43.46], [6.47, 0.58, 42.27], [3.85, 1.5, 40.92], [2.08, 7.16, 40.92], [4.72, 6.2, 40.83], [6.47, 0.57, 39.62], [3.86, 7.16, 38.33], [5.58, 5.24, 38.33], [4.72, 2.45, 38.33], [6.46, 0.56, 36.99], [3.85, 1.46, 35.82], [2.07, 7.14, 35.78], [4.69, 6.18, 35.77], [6.36, 0.49, 34.26], [3.85, 7.14, 33.12], [5.55, 5.24, 33.17], [4.66, 2.42, 33.39]], "largest_force_eV_per_A": 0.021}, "run_times": ["structure search with the learned potential PET-MAD and D3 (136 atoms): 323 s on 16 vCPUs (AMD EPYC).", "r²SCAN+rVV10 potentials and edges of a bulk crystal in our DFT code (32 atoms): 19 s on 16 vCPUs (Intel Xeon).", "HSE06 band edges of a bulk crystal in our DFT code (32 atoms): 12 s on 60 vCPUs (AMD EPYC).", "r²SCAN+rVV10 relaxation of a slab in our DFT code, 5 runs (40 to 136 atoms): 50 to 612 s each on 16 vCPUs (Intel Xeon).", "r²SCAN+rVV10 single point of a slab in our DFT code, 5 runs (40 to 136 atoms): 48 to 596 s each on 16 vCPUs (Intel Xeon)."]}